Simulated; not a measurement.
{"formula": "Ca2AgSi3", "space_group": "Fddd", "property": "plasma frequency and Fermi velocity", "method": {"name": "r²SCAN", "program": "The DFT code and BoltzTraP2 26.3.1", "known_error": "In our tests on 28 metals, its plasma frequencies missed the measured ones by 13% in the median and were mostly too high, most of all in the magnets Fe and FeSn, at 1.7 and 2.6 times the measured."}, "notes": ["BoltzTraP2 interpolated the bands from 95 irreducible k-points. The sums over the Fermi surface are at 300 K, without spin–orbit coupling. The plasma frequency is Drude's, unscreened. All electrons are taken to have one mean free path λ, which isn't calculated. Correlations that make electrons heavier are left out."], "structure": {"origin_choice": 2, "cell": {"a": 8.289, "b": 14.36, "c": 17.317}, "sites": [["Ca", "16g", 0.125, 0.125, 0.0006], ["Ca", "16g", 0.125, 0.125, 0.5008], ["Ag", "16f", 0.125, 0.2918, 0.125], ["Si", "16f", 0.125, 0.4625, 0.125], ["Si", "32h", 0.1179, 0.2937, 0.8761]], "relaxed_in": "r²SCAN", "starting_structure": "a guess, made by putting other elements into another crystal's structure, and relaxing or resizing it with learned potentials"}, "values": {"plasma_frequency_eV": 1.65, "rms_fermi_velocity_1e5_m_per_s": 3.69, "resistivity_times_mean_free_path_1e-16_ohm_m2": 69.1, "lowest_plasma_frequency_eV": 1.27, "highest_plasma_frequency_eV": 1.81, "resistivity_times_mean_free_path_along_best_axis_1e-16_ohm_m2": 58.2, "resistivity_times_mean_free_path_along_worst_axis_1e-16_ohm_m2": 102}, "ground_state": {"method": "r²SCAN", "program": "dft", "energy_above_hull_meV_per_atom": 0, "magnetic_order": "none"}, "notes_on_the_results": {"notes": ["The plasma frequency is 1.81 eV along b, 1.80 along a and 1.27 along c, with a root mean square of 1.65. On their own k-mesh, these sums have 0.16 states per eV and atom at the Fermi level.", "The resistivity times λ is 58.2 × 10⁻¹⁶ Ω m² along a, 61.0 along b and 102 along c, with a harmonic mean of 69.1."]}, "run_times": {"this_property": ["r²SCAN single point with band energies, 3 runs (24 atoms, 5×5×5 k-mesh): from 19 s (bands at 44 k-points) to 60 s (bands at 95 k-points) on 16 vCPUs, summing to 1.9 min.", "BoltzTraP2, band interpolation and Boltzmann transport, 2 runs (24 atoms, 8 bands): 3 s (44 irreducible k-points) and 3 s (95 irreducible k-points) on 4 vCPUs (AMD EPYC).", "Together these used 31 vCPU-minutes."]}}